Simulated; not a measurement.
{"material": "Pm-3m VRh₃(100) on F-43m VFeSb(100)", "family": "metals on semiconductors and insulators", "design": {"substrate": "VFeSb", "film": "VRh3", "fit": 1}, "method": "One abrupt interface between two stoichiometric slabs in vacuum, at 0 K, with the film strained to the substrate. Each crystal was relaxed beforehand in r²SCAN+rVV10 in VASP. The learned potential PET-MAD ranked its faces and endings, and with D3 chose the arrangement, and but for a ferromagnet set the film's thinning and inner displacements and each slab's far face, which DFT holds as they are. r²SCAN+rVV10 in our DFT code (PAW, 480 eV, dipole correction) relaxed up to 6 Å on each side of the interface, and the same atoms of each slab alone, for up to three pairs of endings. The values are those of the pair with the highest work of separation less what its two cuts cost in the potential. Band edges are those of the unstrained bulk crystals in HSE06, plus any spin–orbit shift from r²SCAN in VASP, lined up by the atoms' potentials in each slab's middle, and followed to the interface along any field there.", "check_against_measurements": {"summary": "The barriers were compared with published measurements on 249 pairs, whatever face was measured and with a pair's two barriers related by its measured gap, and were 0.45 eV off for electrons and 0.53 for holes (root mean square), with the largest misses on wide gaps. Their differences between two substrates under one metal beat predicting none, though for electrons only narrowly without the gaps of over 5 eV, but those between two metals on one substrate didn't: they were 0.44 eV off against 0.38, though 70% of those measured at 0.2 eV or more had the right sign. The works were compared with those of 62 pairs, mostly from liquid drops on ceramics or glass and then raised by 28% (the median by which the solid metals' calculated surface energies exceed their liquids' measured surface tensions), and were 0.76 J/m² too high on average, most of all on nitrides, SiC and diamond, and their differences were worse than predicting none (1.04 against 0.54 J/m²). The dipole is unchecked. Where two metals' barriers were calculated to differ by 0.65 eV or more, the measured difference was typically a third of that, so a ranking of metals is the calculation's, and may not hold in real contacts. The 25 electron barriers that were calculated at 0.6 eV or less, with 1.5 eV or more for holes, were 0.5 eV too low on average. About a fifth of the library was added after this comparison: most of its magnets, ordered alloys and semimetals, every crystal of over 24 atoms, and those with Pr, Nd or a noble gas. Eleven electron barriers with those metals, seven of them Cr's, were then 0.77 eV off, or 0.43 without Cr on BN, which was 2.2 eV too low. Three more were stopped unfinished.", "properties": {"electron barrier": {"bar": "missed, with an error in a change of substrate of 0.63 eV, against a bar of 0.40 and 1.31 for predicting no change", "least_change_taken_as_resolved": "0.65 eV"}, "hole barrier": {"bar": "missed, with an error in a change of substrate of 0.80 eV, against a bar of 0.40 and 1.71 for predicting no change", "least_change_taken_as_resolved": "0.8 eV"}}, "failed": {"a barrier's change between two metals on one substrate": "an error of 0.44 eV, against a bar of 0.40 and 0.38 for predicting no change", "work of separation": "an error in a change of 1.04 J/m², against a bar of 0.45 and 0.54 for predicting no change"}}, "known_limit": "Against measurements of liquid metals on crystals with a gap, this method's works of separation did worse than predicting no change. They are those of ideal, clean faces, and can be many times the measured ones, above all on diamond, SiC and nitrides. Where a line on other endings gives only their values, their warnings weren't printed. Such an ending may have a field, charge in its bands, next to no gap or rearranged atoms, as about half of those in a test of junctions did. Our DFT code often warns that a k-mesh, which is shifted off Γ, lacks the crystal's symmetry. For 107 bulk crystals with that warning, the HSE06 gaps were within 0.1 eV of VASP's. Its effect on the slabs is untested.", "warnings": ["Nothing tests whether the two crystals would react, or whether this interface could be grown. Other faces, endings or oxygen contents can give very different values."], "caution": "Some of these results are doubtful; see the notes after them.", "substrate": {"formula": "VFeSb", "space_group": "F-43m", "lattice_lengths_A": [5.738, 5.738, 5.738], "face": "(100)", "cells_in_the_ending": 2, "outer_planes_before_relaxing": "Fe, V₂Sb₂ at 1.4 Å, Fe₂ at 2.9 Å", "hse06_gap_eV": 1.44, "spin_orbit_coupling_included": true, "bare_ionisation_energy_eV": 4.64, "bare_electron_affinity_eV": 3.2}, "film": {"formula": "VRh3", "space_group": "Pm-3m", "lattice_lengths_A": [3.769, 3.769, 3.769], "face": "(100)", "cells_in_the_ending": 1, "outer_planes_before_relaxing": "VRh, Rh₂ at 1.9 Å", "bare_work_function_eV": 5.14}, "fit": "5 cells of VRh₃(100) on 4 of VFeSb(100), with [02-1] along [01-1], in 65.9 Å² and 176 atoms; the film is strained by −3.7% and −3.7% in the plane and +3.3% along its normal", "values": {"electron_barrier_eV": 0.69, "hole_barrier_eV": 0.76, "work_of_separation_J_per_m2": 4.13, "shortest_distance_across_A": 2.38, "interface_dipole_eV": 1.26}, "standard_errors": {"electron_barrier_eV": 0.01, "hole_barrier_eV": 0.01, "interface_dipole_eV": 0.22, "shortest_distance_across_A": 0.03}, "definitions": {"electron_barrier_eV": "The substrate's conduction edge less the Fermi level.", "hole_barrier_eV": "The Fermi level less the substrate's valence edge.", "work_of_separation_J_per_m2": "The energy to part the interface into two relaxed slabs, with the film still strained.", "shortest_distance_across_A": "The shortest distance between an atom of the substrate and one of the film.", "interface_dipole_eV": "How far joining raises the film's levels against the substrate's, from where a common vacuum level puts them.", "standard_errors": "Rough allowances for tied endings, a field in a slab or charge in r²SCAN's bands. They aren't statistical, and leave out the method's own error."}, "search": ["the learned potential PET-MAD, with D3's dispersion, relaxed 32 placings of 2 pairs of endings, and has a work of separation of 4.37 J/m² for this one", "VFeSb(100) is made neutral by a partly filled outer plane, and ends, before relaxing and in 2 cells of its face, in Fe, V₂Sb₂ at 1.4 Å, Fe₂ at 2.9 Å", "VRh₃ ends, before relaxing and in one cell of its face, in VRh, Rh₂ at 1.9 Å"], "other_endings": ["in the same DFT with VRh₃ ending in Rh₂, VRh at 1.9 Å, which ranks 0.00 J/m² behind: electron barrier 0.71 eV, hole barrier 0.73 eV, dipole +0.82 eV and work of separation 4.14 J/m²", "another pair of endings ties with the first, in this ranking or in the potential's alone, so its values could have come first"], "bonding": "shortest distance across 2.38 Å (V–Fe, the film's atom first); contacts within 1.17 times their covalent radii and 0.7 Å of both atoms' shortest: V–Fe 6.1 per nm² at 2.38–2.44 Å, Rh–Fe 6.1 per nm² at 2.47 Å, Rh–V 6.1 per nm² at 2.70–2.95 Å, Rh–Sb 6.1 per nm² at 2.71–2.73 Å, V–Sb 6.1 per nm² at 2.82–2.85 Å, V–V 6.1 per nm² at 2.87–3.07 Å", "structure": {"cell_A": [[0.0, 8.115, 0.0], [-8.115, 0.0, 0.0], [0.0, 0.0, 50.4]], "symbols": "Fe V Sb V Sb Fe Fe V Sb V Sb Fe Fe V Sb V Sb Fe Fe V Sb V Sb Fe Fe V Sb V Sb Fe Fe V Sb V Sb Fe Fe V Sb V Sb Fe Fe V Sb V Sb Fe Fe V Sb V Sb Fe Fe V Sb V Sb Fe Fe V Sb V Sb Fe Fe V Sb V Sb Fe Fe V Sb V Sb Fe Fe V Sb V Sb Fe Fe V Sb V Sb Fe Fe V Sb V Sb Fe Rh Rh V Rh Rh Rh V Rh Rh Rh V Rh Rh Rh V Rh Rh Rh V Rh Rh Rh V Rh Rh Rh V Rh Rh Rh V Rh Rh Rh V Rh Rh Rh V Rh Rh Rh V Rh Rh Rh V Rh Rh Rh V Rh Rh Rh V Rh Rh Rh V Rh Rh Rh V Rh Rh Rh V Rh Rh Rh V Rh Rh Rh V Rh Rh Rh V Rh", "substrate_atoms": 96, "positions_from_the_learned_potential_A": [[-0.0, 6.09, 6.61], [-5.78, 2.03, 7.91], [-0.01, 3.74, 7.53], [-2.35, 2.03, 7.91], [-0.01, 0.32, 7.53], [-2.03, 4.06, 9.15], [-6.09, 4.06, 9.15], [-0.0, 0.0, 10.53], [-2.03, 2.03, 10.63], [-8.11, 4.06, 10.53], [-6.09, 2.03, 10.63], [-0.0, 6.09, 12.02], [0.0, 2.03, 12.02], [-6.09, 2.03, 13.46], [-0.0, 4.06, 13.46], [-2.03, 2.03, 13.46], [0.0, 0.0, 13.46], [-2.03, 4.06, 14.89], [-6.09, 4.06, 14.89], [-0.0, 0.0, 16.33], [-2.03, 2.03, 16.33], [0.0, 4.06, 16.33], [-6.09, 2.03, 16.33], [0.0, 6.09, 17.76], [0.0, 2.03, 17.76], [-6.09, 2.03, 19.19], [0.0, 4.06, 19.19], [-2.03, 2.03, 19.19], [0.0, 0.0, 19.19], [-2.03, 4.06, 20.63], [-6.09, 4.06, 20.63], [-0.0, 0.0, 22.06], [-2.03, 2.03, 22.06], [0.0, 4.06, 22.06], [-6.09, 2.03, 22.06], [0.0, 6.09, 23.5], [0.0, 2.03, 23.5], [-6.07, 2.03, 24.93], [-8.1, 4.05, 24.94], [-6.09, 6.09, 24.93], [-8.12, 0.01, 24.94], [-2.03, 4.05, 26.35], [-6.07, 4.05, 26.36], [-0.0, 0.09, 27.8], [-2.21, 2.05, 27.82], [-8.11, 3.95, 27.8], [-5.9, 1.99, 27.82], [-8.11, 2.02, 28.89], [-4.06, 2.03, 6.61], [-1.72, 6.09, 7.91], [-4.06, 7.79, 7.53], [-6.41, 6.09, 7.91], [-4.06, 4.38, 7.53], [-6.09, 0.0, 9.15], [-2.03, 0.0, 9.15], [-4.06, 4.06, 10.53], [-6.09, 6.09, 10.63], [-4.06, 0.0, 10.53], [-2.03, 6.09, 10.63], [-4.06, 2.03, 12.02], [-4.06, 6.09, 12.02], [-2.03, 6.09, 13.46], [-4.06, 0.0, 13.46], [-6.09, 6.09, 13.46], [-4.06, 4.06, 13.46], [-6.09, 0.0, 14.89], [-2.03, 0.0, 14.89], [-4.06, 4.06, 16.33], [-6.09, 6.09, 16.33], [-4.06, 0.0, 16.33], [-2.03, 6.09, 16.33], [-4.06, 2.03, 17.76], [-4.06, 6.09, 17.76], [-2.03, 6.09, 19.19], [-4.06, 0.0, 19.19], [-6.09, 6.09, 19.19], [-4.06, 4.06, 19.19], [-6.09, 0.0, 20.63], [-2.03, 0.0, 20.63], [-4.06, 4.06, 22.06], [-6.09, 6.09, 22.06], [-4.06, 0.0, 22.06], [-2.03, 6.09, 22.06], [-4.06, 2.03, 23.5], [-4.06, 6.09, 23.5], [-2.02, 6.08, 24.93], [-4.05, 8.11, 24.92], [-2.03, 2.03, 24.93], [-4.05, 4.06, 24.92], [-6.07, 8.1, 26.35], [-2.04, 8.1, 26.36], [-4.12, 4.19, 27.76], [-6.27, 6.1, 27.82], [-3.98, 7.97, 27.76], [-1.84, 6.05, 27.82], [-4.06, 6.05, 28.93], [-3.25, 0.41, 43.79], [-4.06, 6.09, 43.79], [-4.87, 7.71, 42.0], [-2.44, 6.9, 41.93], [-3.25, 0.41, 40.0], [-4.06, 6.09, 40.0], [-4.87, 7.71, 38.09], [-2.44, 6.9, 38.09], [-3.25, 0.41, 36.14], [-4.06, 6.09, 36.14], [-4.88, 7.71, 34.22], [-2.47, 6.92, 34.2], [-3.28, 0.42, 32.22], [-4.07, 6.09, 32.18], [-4.9, 7.74, 30.46], [-2.29, 7.0, 30.31], [-0.0, 2.03, 43.79], [-0.82, 7.71, 43.79], [-1.63, 1.22, 42.0], [-7.31, 0.41, 41.93], [-0.0, 2.03, 40.0], [-0.82, 7.71, 40.0], [-1.63, 1.22, 38.09], [-7.31, 0.41, 38.09], [-0.0, 2.03, 36.14], [-0.82, 7.71, 36.14], [-1.62, 1.2, 34.24], [-7.29, 0.44, 34.21], [-0.0, 2.03, 32.23], [-0.81, 7.72, 32.35], [-1.59, 1.26, 30.44], [-7.3, 0.19, 30.34], [-1.63, 5.28, 43.79], [-2.44, 2.84, 43.79], [-3.25, 4.47, 42.0], [-0.82, 3.65, 41.93], [-1.63, 5.28, 40.0], [-2.44, 2.84, 40.0], [-3.25, 4.47, 38.09], [-0.82, 3.65, 38.09], [-1.63, 5.28, 36.14], [-2.44, 2.84, 36.14], [-3.24, 4.47, 34.22], [-0.84, 3.62, 34.21], [-1.63, 5.3, 32.35], [-2.44, 2.83, 32.22], [-3.22, 4.45, 30.46], [-0.81, 3.85, 30.34], [-6.5, 6.9, 43.79], [-7.31, 4.47, 43.79], [-0.0, 6.09, 42.0], [-5.69, 5.28, 41.93], [-6.5, 6.9, 40.0], [-7.31, 4.47, 40.0], [-0.0, 6.09, 38.09], [-5.68, 5.28, 38.09], [-6.5, 6.9, 36.14], [-7.31, 4.47, 36.14], [-0.0, 6.09, 34.26], [-5.65, 5.25, 34.21], [-6.5, 6.87, 32.36], [-7.32, 4.45, 32.36], [-0.02, 6.09, 29.97], [-5.85, 5.19, 30.32], [-4.87, 3.65, 43.79], [-5.68, 1.22, 43.79], [-6.5, 2.84, 42.0], [-4.06, 2.03, 41.93], [-4.87, 3.65, 40.0], [-5.69, 1.22, 40.0], [-6.5, 2.84, 38.09], [-4.06, 2.03, 38.09], [-4.87, 3.65, 36.14], [-5.68, 1.22, 36.14], [-6.5, 2.86, 34.25], [-4.06, 2.03, 34.18], [-4.85, 3.64, 32.21], [-5.68, 1.22, 32.23], [-6.52, 2.8, 30.44], [-4.05, 2.04, 29.79]], "relaxed_positions_A": [[-0.0, 6.09, 6.61], [-5.78, 2.03, 7.91], [-0.01, 3.74, 7.53], [-2.35, 2.03, 7.91], [-0.01, 0.32, 7.53], [-2.03, 4.06, 9.15], [-6.09, 4.06, 9.15], [-0.0, 0.0, 10.53], [-2.03, 2.03, 10.63], [-8.11, 4.06, 10.53], [-6.09, 2.03, 10.63], [0.0, 6.09, 12.02], [0.0, 2.03, 12.02], [-6.09, 2.03, 13.46], [0.0, 4.06, 13.46], [-2.03, 2.03, 13.46], [0.0, 0.0, 13.46], [-2.03, 4.06, 14.89], [-6.09, 4.06, 14.89], [0.0, 0.0, 16.33], [-2.03, 2.03, 16.33], [0.0, 4.06, 16.33], [-6.09, 2.03, 16.33], [0.0, 6.09, 17.76], [0.0, 2.03, 17.76], [-6.09, 2.03, 19.19], [0.0, 4.06, 19.19], [-2.03, 2.03, 19.19], [0.0, 0.0, 19.19], [-2.03, 4.06, 20.63], [-6.09, 4.06, 20.63], [0.0, 0.0, 22.06], [-2.03, 2.03, 22.06], [0.0, 4.06, 22.06], [-6.09, 2.03, 22.06], [0.0, 6.09, 23.5], [0.0, 2.03, 23.5], [-6.07, 2.03, 24.94], [-8.11, 4.05, 24.93], [-6.1, 6.09, 24.94], [-8.12, 0.01, 24.93], [-2.03, 4.06, 26.36], [-6.07, 4.06, 26.38], [-0.01, 0.1, 27.8], [-2.21, 2.07, 27.82], [-8.11, 3.96, 27.8], [-5.91, 1.98, 27.82], [-8.12, 2.03, 28.87], [-4.06, 2.03, 6.61], [-1.72, 6.09, 7.91], [-4.06, 7.79, 7.53], [-6.41, 6.09, 7.91], [-4.06, 4.38, 7.53], [-6.09, 0.0, 9.15], [-2.03, 0.0, 9.15], [-4.06, 4.06, 10.53], [-6.09, 6.09, 10.63], [-4.06, 0.0, 10.53], [-2.03, 6.09, 10.63], [-4.06, 2.03, 12.02], [-4.06, 6.09, 12.02], [-2.03, 6.09, 13.46], [-4.06, 0.0, 13.46], [-6.09, 6.09, 13.46], [-4.06, 4.06, 13.46], [-6.09, 0.0, 14.89], [-2.03, 0.0, 14.89], [-4.06, 4.06, 16.33], [-6.09, 6.09, 16.33], [-4.06, 0.0, 16.33], [-2.03, 6.09, 16.33], [-4.06, 2.03, 17.76], [-4.06, 6.09, 17.76], [-2.03, 6.09, 19.19], [-4.06, 0.0, 19.19], [-6.09, 6.09, 19.19], [-4.06, 4.06, 19.19], [-6.09, 0.0, 20.63], [-2.03, 0.0, 20.63], [-4.06, 4.06, 22.06], [-6.09, 6.09, 22.06], [-4.06, 0.0, 22.06], [-2.03, 6.09, 22.06], [-4.06, 2.03, 23.5], [-4.06, 6.09, 23.5], [-2.02, 6.08, 24.94], [-4.06, 8.11, 24.92], [-2.04, 2.03, 24.94], [-4.06, 4.06, 24.92], [-6.09, 8.11, 26.36], [-2.04, 8.12, 26.38], [-4.14, 4.18, 27.78], [-6.28, 6.11, 27.83], [-3.98, 7.99, 27.78], [-1.84, 6.06, 27.83], [-4.06, 6.08, 28.86], [-3.25, 0.41, 43.85], [-4.06, 6.09, 43.85], [-4.87, 7.71, 42.06], [-2.44, 6.9, 41.99], [-3.25, 0.41, 40.05], [-4.06, 6.09, 40.05], [-4.87, 7.71, 38.14], [-2.44, 6.9, 38.14], [-3.25, 0.41, 36.2], [-4.06, 6.09, 36.2], [-4.88, 7.71, 34.28], [-2.47, 6.91, 34.26], [-3.27, 0.41, 32.29], [-4.06, 6.09, 32.18], [-4.91, 7.7, 30.47], [-2.32, 6.98, 30.36], [-0.0, 2.03, 43.85], [-0.81, 7.71, 43.85], [-1.62, 1.22, 42.06], [-7.31, 0.41, 41.99], [-0.0, 2.03, 40.05], [-0.81, 7.71, 40.05], [-1.62, 1.22, 38.14], [-7.31, 0.41, 38.14], [-0.0, 2.03, 36.2], [-0.81, 7.71, 36.2], [-1.63, 1.2, 34.28], [-7.28, 0.45, 34.25], [-0.0, 2.03, 32.22], [-0.8, 7.73, 32.4], [-1.6, 1.27, 30.45], [-7.32, 0.24, 30.37], [-1.62, 5.28, 43.85], [-2.44, 2.84, 43.85], [-3.25, 4.47, 42.06], [-0.81, 3.65, 41.99], [-1.63, 5.28, 40.05], [-2.44, 2.84, 40.05], [-3.25, 4.47, 38.14], [-0.81, 3.65, 38.14], [-1.62, 5.28, 36.2], [-2.44, 2.84, 36.2], [-3.24, 4.47, 34.28], [-0.84, 3.62, 34.25], [-1.63, 5.3, 32.38], [-2.46, 2.82, 32.23], [-3.21, 4.48, 30.47], [-0.8, 3.83, 30.37], [-6.49, 6.9, 43.85], [-7.3, 4.47, 43.85], [-0.0, 6.09, 42.06], [-5.68, 5.28, 41.99], [-6.49, 6.9, 40.05], [-7.31, 4.47, 40.05], [-0.0, 6.09, 38.14], [-5.68, 5.28, 38.14], [-6.49, 6.9, 36.2], [-7.31, 4.47, 36.2], [-0.0, 6.09, 34.28], [-5.65, 5.27, 34.26], [-6.49, 6.88, 32.38], [-7.31, 4.45, 32.4], [-0.0, 6.09, 30.02], [-5.81, 5.2, 30.37], [-4.87, 3.65, 43.85], [-5.68, 1.22, 43.85], [-6.49, 2.84, 42.06], [-4.06, 2.03, 41.99], [-4.87, 3.65, 40.05], [-5.68, 1.22, 40.05], [-6.49, 2.84, 38.14], [-4.06, 2.03, 38.14], [-4.87, 3.65, 36.2], [-5.68, 1.22, 36.2], [-6.49, 2.87, 34.28], [-4.06, 2.03, 34.23], [-4.85, 3.66, 32.29], [-5.66, 1.24, 32.23], [-6.52, 2.79, 30.45], [-4.06, 2.03, 29.8]], "largest_force_eV_per_A": 0.036}, "notes_on_the_results": {"warnings": ["Alone, the slab of VFeSb has states deep in its gap, as a face that isn't fully reconstructed does. Its bare levels, the dipole and the work may therefore be far from a real surface's."]}, "run_times": ["structure search with the learned potential PET-MAD and D3 (176 atoms): 336 s on 16 vCPUs (AMD EPYC).", "r²SCAN+rVV10 potentials and edges of a bulk crystal in our DFT code (3 atoms): 7 s on 16 vCPUs (Intel Xeon).", "HSE06 band edges of a bulk crystal in our DFT code (3 atoms): 13 s on 16 vCPUs (AMD EPYC).", "r²SCAN+rVV10 relaxation of a slab in our DFT code, 5 runs (80 to 176 atoms): 54 to 761 s each on 16 vCPUs (AMD EPYC, Intel Xeon).", "r²SCAN+rVV10 single point of a slab in our DFT code, 2 runs (176 atoms): 318 to 330 s each on 60 vCPUs (AMD EPYC).", "r²SCAN+rVV10 single point of a slab in our DFT code, 3 runs (80 to 96 atoms): 122 to 188 s each on 16 vCPUs (AMD EPYC, Intel Xeon)."]}